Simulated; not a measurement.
{"material": "amorphous Ge₃₈Se₆₂", "family": "chalcogenide glasses", "design": {"Ge": 38, "As": 0, "Sb": 0, "Si": 0, "Ga": 0, "chalcogens": {"Se": 100}}, "nominal_atomic_percent": {"Ge": 38, "Se": 62.0}, "method": "One small cell of this glass, which a learned potential quenched from the melt. r²SCAN-D3 in the DFT code relaxed the atoms without spin, in a cell whose volume the potential had set, and HSE06 was run on the result. A gap lies between a cell's highest filled and lowest empty levels at Γ. The gap without tail states leaves about four orbitals per hundred atoms out of each band. The formation energy is from the elements' crystals, with no correction. The quench is many orders of magnitude faster than any real melt's, and the glass has no hydrogen or pores, so a deposited film may be denser or lighter. This composition may crystallise or unmix when it is really melted. In tests r²SCAN-D3 lowered the potential's resting cells by 20 to 75 meV/atom, so the potential's structures are approximate.", "check_against_measurements": "None of these values has been checked against measurements.", "atoms_in_the_cell": {"Ge": 30, "Se": 49}, "shows_crystalline_order": false, "formation_energy_ev_per_atom": -0.183, "r2scan_gap_ev": 1.043, "r2scan_gap_without_tail_states_ev": 1.611, "hse06_gap_ev": 1.432, "hse06_gap_without_tail_states_ev": 2.095, "relaxation": {"converged": true, "steps": 22, "energy_change_ev": -3.094, "largest_force_left_ev_per_angstrom": 0.05}, "structure_from_the_learned_potential": {"cubic_cell_side_angstrom": 13.29, "positions_angstrom": {"Ge": [[0.2, 4.833, 2.693], [9.854, 4.134, 5.516], [3.246, 8.706, 4.183], [3.369, 0.926, 11.893], [11.139, 11.583, 2.761], [11.235, 5.064, 8.694], [1.664, 2.588, 4.322], [12.515, 0.283, 6.075], [6.323, 8.546, 2.38], [6.165, 0.153, 7.189], [7.658, 5.299, 3.687], [4.585, 3.932, 9.789], [7.396, 11.664, 10.617], [5.416, 10.173, 5.521], [12.377, 7.469, 1.048], [8.404, 6.016, 9.715], [4.829, 2.932, 2.779], [2.132, 11.435, 11.843], [7.768, 11.658, 1.498], [13.254, 10.333, 4.623], [9.845, 12.802, 8.627], [8.947, 0.392, 5.3], [5.047, 2.422, 12.999], [5.561, 7.001, 10.507], [2.666, 0.388, 8.172], [2.672, 8.163, 10.789], [13.05, 0.417, 10.529], [12.144, 4.406, 12.559], [12.463, 7.556, 10.579], [10.189, 12.342, 12.33]], "Se": [[11.789, 0.796, 12.526], [4.13, 7.561, 2.318], [9.463, 3.905, 9.814], [11.699, 1.036, 8.602], [6.483, 1.802, 1.527], [7.598, 7.023, 11.697], [6.326, 9.979, 0.478], [13.138, 5.076, 10.208], [9.573, 11.731, 6.55], [10.019, 11.042, 10.278], [3.479, 1.207, 3.735], [0.226, 11.759, 2.717], [7.389, 9.73, 4.239], [0.369, 11.439, 10.265], [1.734, 1.876, 10.244], [11.688, 6.259, 3.125], [6.231, 5.763, 8.549], [9.288, 3.593, 3.266], [1.095, 8.171, 9.045], [4.702, 9.105, 9.972], [1.123, 1.884, 6.587], [3.624, 6.033, 11.539], [10.122, 0.417, 3.194], [11.99, 4.562, 6.468], [7.717, 0.517, 9.169], [10.329, 7.309, 8.807], [10.201, 10.589, 0.735], [4.516, 8.04, 6.061], [2.012, 13.099, 0.232], [3.687, 3.947, 0.954], [2.062, 9.283, 12.805], [4.584, 1.872, 7.62], [0.987, 8.178, 4.543], [13.104, 2.495, 2.8], [4.151, 12.23, 10.757], [2.0, 4.945, 4.248], [9.002, 2.315, 6.751], [0.386, 11.442, 6.665], [6.64, 0.281, 4.846], [7.962, 13.19, 12.584], [3.729, 11.039, 4.073], [6.403, 3.316, 11.304], [0.838, 5.612, 0.483], [7.816, 6.76, 1.831], [10.952, 9.778, 4.281], [8.583, 6.139, 5.718], [10.698, 6.386, 12.833], [5.455, 11.244, 7.642], [5.547, 4.454, 4.44]]}}, "structure_relaxed_by_dft": {"cubic_cell_side_angstrom": 13.29, "positions_angstrom": {"Ge": [[0.073, 4.868, 2.638], [9.761, 4.21, 5.616], [3.092, 8.719, 3.904], [3.546, 0.813, 12.067], [11.098, 11.71, 2.941], [11.39, 5.224, 8.569], [1.69, 2.682, 4.313], [12.557, 0.039, 6.337], [6.269, 8.437, 2.32], [5.913, 0.176, 7.257], [7.64, 5.257, 3.648], [4.452, 3.999, 9.772], [7.433, 11.407, 10.487], [5.1, 10.252, 5.339], [11.555, 6.8, 0.554], [8.504, 6.609, 8.947], [4.856, 2.849, 2.75], [2.287, 11.362, 12.123], [7.717, 11.58, 1.44], [13.283, 10.411, 4.682], [9.828, 0.274, 9.058], [9.007, 0.427, 5.508], [5.128, 2.495, 12.969], [5.78, 7.012, 10.468], [2.583, 0.719, 7.989], [2.923, 8.166, 10.968], [0.012, 0.417, 10.697], [12.379, 3.813, 12.375], [12.704, 7.317, 10.759], [10.268, 12.32, 12.339]], "Se": [[11.721, 1.047, 12.424], [4.194, 7.309, 2.353], [9.39, 4.284, 9.301], [12.333, 1.124, 8.662], [6.487, 1.686, 1.467], [7.917, 7.204, 11.326], [6.367, 9.846, 0.43], [13.231, 4.85, 10.04], [9.836, 12.089, 7.022], [10.123, 11.134, 10.278], [3.468, 1.228, 3.761], [0.133, 12.158, 3.036], [7.162, 9.498, 4.316], [0.441, 11.401, 10.6], [1.933, 1.924, 10.575], [11.599, 6.296, 3.051], [5.832, 5.648, 8.504], [9.307, 3.567, 3.374], [1.266, 8.172, 9.353], [4.81, 9.099, 9.905], [1.06, 2.16, 6.546], [3.967, 6.157, 11.79], [9.916, 0.443, 3.273], [11.968, 4.713, 6.312], [7.069, 0.368, 9.308], [11.114, 7.591, 8.782], [10.332, 10.669, 0.874], [3.966, 8.294, 6.059], [2.206, 13.083, 0.456], [3.69, 3.88, 0.969], [2.354, 9.223, 13.043], [4.55, 2.133, 7.472], [0.785, 8.365, 3.792], [13.038, 2.512, 2.932], [4.267, 12.109, 10.955], [2.037, 5.023, 4.028], [9.065, 2.34, 6.949], [0.607, 11.247, 6.78], [6.722, 0.091, 5.015], [7.921, 12.963, 12.509], [3.703, 11.0, 3.569], [6.355, 3.481, 11.263], [0.597, 5.553, 0.371], [7.745, 6.646, 1.726], [10.93, 9.921, 4.451], [8.408, 6.174, 5.719], [10.316, 4.801, 12.946], [4.767, 11.403, 7.384], [5.636, 4.264, 4.456]]}}, "run_times": ["a learned potential's quench at 0.5 K/ps in LAMMPS, 4 melts to a run, 4 runs (400 atoms): 5,133 to 6,353 s each on 4 vCPUs (AMD EPYC).", "a learned potential's quench of 6 small cells in LAMMPS (79 atoms): 232 s on 4 vCPUs (AMD EPYC).", "r²SCAN-D3 relaxation, 6 runs (79 atoms): 91 to 579 s each on 16 vCPUs (AMD EPYC, Intel Xeon).", "r²SCAN-D3 single point, 6 runs (79 atoms): 8 to 23 s each on 16 vCPUs (AMD EPYC, Intel Xeon).", "HSE06 single point, 6 runs (79 atoms): 25 to 39 s each on 16 vCPUs (AMD EPYC, Intel Xeon)."]}